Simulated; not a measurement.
{"subject": "Diffusion of Mg along the Σ3 (111)[1-10] symmetric tilt boundary of Cu (fcc)", "series": ["Solutes and the host's own atoms diffusing along the Σ3 (111)[1-10] symmetric tilt boundary of Cu (fcc), in which the moving element changes", "Diffusion of Mg along grain boundaries of Cu (fcc), in which the boundary changes", "Diffusion of Mg along the Σ3 (111)[1-10] symmetric tilt boundary of metals, in which the host changes"], "method": "Plane-wave PAW r²SCAN, at a cutoff of 450 eV, with no spin–orbit coupling, zero-point energy, tunnelling or entropy. The periodic cell has 144 sites and one defect, 8.8 Å from its images. Its size is fixed, as are the atoms at its second boundary, 12.4 Å away. The perfect crystal's cell has 108 sites, and meshes that are about as dense. A learned potential proposed the defect's forms and the hops between them, some of several atoms at once, within about 4.5 Å of the boundary. An optimiser of ours then relaxed on r²SCAN's forces the forms that might be lowest, and the forms and saddles of the lowest routes, aiming at 0.03 eV/Å, on 6 k-points and with a Gaussian smearing of 0.25 eV. Those runs had no spin. Hops in which atoms pass from site to site in a ring round the cell were left out. Each relaxed hop was traced from end to end, in steps that move no atom by more than about 1 Å, so a short one may have no points but its ends and its top. No frequencies were calculated. Each energy is a single point on 35 k-points, with a search for lower electronic states, extrapolated from a smearing of 0.15 eV. There the program solves a few k-points and interpolates to the rest, and the search's trials take a coarser mesh. The other methods are such single points on r²SCAN's deciding structures, on 35 k-points, scaled to their own volume of Cu: PBEsol (360 eV, lengths × 0.9964) and RPBE (360 eV, lengths × 1.0269). Lengths, charges and moments are r²SCAN's. A route is a chain of hops that carries Mg on without end, at least partly along the named direction, and its migration barrier is its highest point over that defect's lowest form. A guest and its vacancy or extra atom travel together, within about half the cell's width, so routes on which they part are left out. Each activation energy counts from the lowest state in its own cell, so where the boundary binds the mover it can have a higher one than the crystal and still carry more. An activation energy adds the cost of forming that defect from the lowest state of Mg in the same cell, with the host's atoms taken from or given to the perfect crystal.", "known_errors": "In random cases without a gap, a second search, twice as hard and on another potential, changed the easiest direction's value by 0.03 eV on average (2% of the mean value), and by over 0.1 eV in 4 of 32, and the other direction's by 0.02 eV on average (1% of the mean value), and by over 0.1 eV in 3 of 32. In tests, mostly of metals' grain boundaries, a new search in a cell of about twice the area changed the easiest direction's value by 0.15 eV on average (8% of the mean value), and by over 0.1 eV in 7 of 12, and the other direction's by 0.13 eV on average (6% of the mean value), and by over 0.1 eV in 3 of 11. One ordered boundary or interface at 0 K isn't a real one, which is more disordered and has many routes.", "lab_check": "This sort missed its lab check, of activation energies in metals. Differences between guests in one metal were off by 0.41 eV, or 148% of their measured size. Differences between metals' self-diffusion were off by 0.50 eV, or 54% of their measured size. Most guests' measurements are of the triple product, which includes segregation, and were compared with the route's top over the guest in the perfect crystal. The median of three of our higher-energy boundaries stood for a polycrystal. Each was taken in its easiest direction, though a real polycrystal needs the harder ones too.", "clean_boundary": {"method": "r²SCAN", "crystal": "fcc", "sigma": 3, "disorientation_deg": 60.0, "energy_J_m2": 0.024, "excess_volume_A": -0.0, "work_of_separation_J_m2": 3.15, "roomiest_hole_radius_A": 1.79, "roomiest_hole_radius_in_the_bulk_A": 1.79, "repeat_in_coincidence_cells": 1, "found_by": "A search of 3,379 trials on interatomic potentials, ranked by the learned PET-MAD, varied the grains' slide, the boundary's number of atoms and its repeat, at the crystal's composition. r²SCAN relaxed the lowest candidates, and this is the lowest of those that ended soundly, or the simplest that ties with it."}, "in_the_perfect_crystal": [{"defect": "Mg on a site", "searched": {"PET-MAD": {"starts": 5, "forms": 1}, "r²SCAN": {"forms": 1}}, "forms": [{"form": "A", "Mg": {"neighbours_A": {"Cu": [2.58, 2.58, 2.58, 2.58, 2.58, 2.58, 2.58, 2.58, 2.58, 2.58, 2.58, 2.58]}, "next_atom_beyond_those_A": 3.57, "Voronoi_volume_A3": 12.2, "from_the_nearest_Cu_site_A": 0.0, "Bader_charge_e": 1.59}, "over_the_lowest_form_eV": {"r²SCAN": 0.0}}], "lowest_form_over_the_lowest_state_of_Mg_here_eV": {"r²SCAN": 0.0, "PBEsol": 0.0, "RPBE": 0.0}}, {"defect": "Mg in place of Cu, with one Cu vacancy", "searched": {"PET-MAD": {"starts": 20, "forms": 6, "paths": 9}, "r²SCAN": {"forms": 2, "paths": 2, "further_tops_looked_at": 1}}, "forms": [{"form": "A", "Mg": {"neighbours_A": {"Cu": [2.53, 2.53, 2.53, 2.53, 2.57, 2.57, 2.66, 2.66, 2.66, 2.66, 2.74]}, "next_atom_beyond_those_A": 3.36, "Voronoi_volume_A3": 13.7, "from_the_nearest_Cu_site_A": 0.22, "Bader_charge_e": 1.58}, "emptiest_Cu_site_before_it_was_emptied": {"neighbours_A": {"Cu": [2.53, 2.53, 2.53, 2.53, 2.53, 2.53, 2.53, 2.53, 2.53, 2.53, 2.53, 2.53]}, "next_atom_beyond_those_A": 3.58, "Voronoi_volume_A3": 11.4}, "nearest_atom_to_that_site_now_A": 2.31, "Mg_to_that_A": 2.31, "over_the_lowest_form_eV": {"r²SCAN": 0.0}}, {"form": "B", "Mg": {"neighbours_A": {"Cu": [2.57, 2.58, 2.58, 2.58, 2.58, 2.58, 2.58, 2.59, 2.59, 2.59, 2.59, 2.59]}, "next_atom_beyond_those_A": 3.55, "Voronoi_volume_A3": 12.2, "from_the_nearest_Cu_site_A": 0.02, "Bader_charge_e": 1.59}, "emptiest_Cu_site_before_it_was_emptied": {"neighbours_A": {"Cu": [2.53, 2.53, 2.53, 2.53, 2.53, 2.53, 2.53, 2.53, 2.53, 2.53, 2.53, 2.53]}, "next_atom_beyond_those_A": 3.58, "Voronoi_volume_A3": 11.4}, "nearest_atom_to_that_site_now_A": 2.46, "Mg_to_that_A": 4.36, "over_the_lowest_form_eV": {"r²SCAN": 0.14}}], "lowest_form_over_the_lowest_state_of_Mg_here_eV": {"r²SCAN": 1.02, "PBEsol": 1.09, "RPBE": 0.89}, "main_hops": [{"hop": 1, "between_forms": ["A", "A"], "atoms_that_move_A": [["Mg", 2.08]], "Mg_at_the_top": {"neighbours_A": {"Cu": [2.42, 2.42, 2.42, 2.42, 2.77, 2.77, 2.77, 2.77]}, "next_atom_beyond_those_A": 3.29, "Voronoi_volume_A3": 15.1, "Bader_charge_e": 1.58}, "top_over_its_two_ends_eV": {"r²SCAN": [0.35, 0.35]}, "top_over_the_lowest_form_eV": {"r²SCAN": 0.35}}, {"hop": 2, "between_forms": ["A", "B"], "atoms_that_move_A": [["Cu", 2.44]], "Cu_at_the_top": {"neighbours_A": {"Cu": [2.33, 2.34, 2.34, 2.34]}, "next_atom_beyond_those_A": 2.7, "Voronoi_volume_A3": 14.4, "Bader_charge_e": 0.04}, "top_over_its_two_ends_eV": {"r²SCAN": [0.77, 0.63]}, "top_over_the_lowest_form_eV": {"r²SCAN": 0.77}}], "lowest_route_in_any_direction": {"hops_in_a_repeat": 7, "repeat_A": 2.53, "highest_hop": 2, "migration_barrier_eV": {"r²SCAN": 0.77, "PBEsol": 0.79, "RPBE": 0.66}}}, {"defect": "Mg as an interstitial, or on a site beside an interstitial Cu atom", "not_calculated": "The learned potential put this defect's forms, and any routes that it found, over 1 eV above another's."}], "at_the_boundary": [{"defect": "Mg on a site", "searched": {"PET-MAD": {"starts": 15, "forms": 3}, "r²SCAN": {"forms": 3}}, "forms": [{"form": "A", "Mg": {"height_A": 0.0, "neighbours_A": {"Cu": [2.57, 2.58, 2.58, 2.58, 2.58, 2.58, 2.58, 2.59, 2.59, 2.59, 2.59, 2.59]}, "next_atom_beyond_those_A": 3.56, "Voronoi_volume_A3": 12.2, "from_the_nearest_Cu_site_A": 0.02, "Bader_charge_e": 1.59}, "over_the_lowest_form_eV": {"r²SCAN": 0.0}}, {"form": "B", "Mg": {"height_A": 2.06, "neighbours_A": {"Cu": [2.57, 2.57, 2.57, 2.58, 2.58, 2.58, 2.58, 2.59, 2.59, 2.59, 2.59, 2.59]}, "next_atom_beyond_those_A": 3.56, "Voronoi_volume_A3": 12.2, "from_the_nearest_Cu_site_A": 0.02, "Bader_charge_e": 1.59}, "over_the_lowest_form_eV": {"r²SCAN": 0.02}}, {"form": "C", "Mg": {"height_A": 4.12, "neighbours_A": {"Cu": [2.57, 2.57, 2.57, 2.58, 2.58, 2.58, 2.58, 2.58, 2.59, 2.59, 2.59, 2.59]}, "next_atom_beyond_those_A": 3.56, "Voronoi_volume_A3": 12.1, "from_the_nearest_Cu_site_A": 0.01, "Bader_charge_e": 1.59}, "over_the_lowest_form_eV": {"r²SCAN": 0.03}}], "lowest_form_over_the_lowest_state_of_Mg_here_eV": {"r²SCAN": 0.0, "PBEsol": 0.0, "RPBE": 0.0}}, {"defect": "Mg in place of Cu, with one Cu vacancy", "searched": {"PET-MAD": {"starts": 59, "forms": 31, "paths": 105}, "r²SCAN": {"forms": 9, "paths": 3, "further_tops_looked_at": 15}}, "forms": [{"form": "A", "Mg": {"height_A": 0.2, "neighbours_A": {"Cu": [2.53, 2.53, 2.54, 2.54, 2.58, 2.58, 2.65, 2.65, 2.66, 2.72, 2.73]}, "next_atom_beyond_those_A": 3.33, "Voronoi_volume_A3": 13.7, "from_the_nearest_Cu_site_A": 0.24, "Bader_charge_e": 1.58}, "emptiest_Cu_site_before_it_was_emptied": {"height_A": 2.07, "neighbours_A": {"Cu": [2.53, 2.53, 2.53, 2.53, 2.53, 2.53, 2.53, 2.53, 2.53, 2.53, 2.53, 2.53]}, "next_atom_beyond_those_A": 3.57, "Voronoi_volume_A3": 11.4}, "nearest_atom_to_that_site_now_A": 2.29, "Mg_to_that_A": 2.29, "over_the_lowest_form_eV": {"r²SCAN": 0.0}}, {"form": "B", "Mg": {"height_A": 0.0, "neighbours_A": {"Cu": [2.53, 2.53, 2.54, 2.54, 2.58, 2.58, 2.65, 2.66, 2.66, 2.67, 2.72]}, "next_atom_beyond_those_A": 3.38, "Voronoi_volume_A3": 13.6, "from_the_nearest_Cu_site_A": 0.18, "Bader_charge_e": 1.58}, "emptiest_Cu_site_before_it_was_emptied": {"height_A": 0.0, "neighbours_A": {"Cu": [2.53, 2.53, 2.53, 2.53, 2.53, 2.53, 2.53, 2.53, 2.53, 2.53, 2.53, 2.53]}, "next_atom_beyond_those_A": 3.58, "Voronoi_volume_A3": 11.4}, "nearest_atom_to_that_site_now_A": 2.34, "Mg_to_that_A": 2.34, "over_the_lowest_form_eV": {"r²SCAN": 0.01}}, {"form": "C", "Mg": {"height_A": 1.85, "neighbours_A": {"Cu": [2.52, 2.53, 2.53, 2.53, 2.58, 2.58, 2.66, 2.66, 2.68, 2.68, 2.75]}, "next_atom_beyond_those_A": 3.33, "Voronoi_volume_A3": 13.7, "from_the_nearest_Cu_site_A": 0.26, "Bader_charge_e": 1.58}, "emptiest_Cu_site_before_it_was_emptied": {"height_A": 0.0, "neighbours_A": {"Cu": [2.53, 2.53, 2.53, 2.53, 2.53, 2.53, 2.53, 2.53, 2.53, 2.53, 2.53, 2.53]}, "next_atom_beyond_those_A": 3.58, "Voronoi_volume_A3": 11.4}, "nearest_atom_to_that_site_now_A": 2.27, "Mg_to_that_A": 2.27, "over_the_lowest_form_eV": {"r²SCAN": 0.02}}, {"form": "D", "Mg": {"height_A": 4.12, "neighbours_A": {"Cu": [2.53, 2.53, 2.54, 2.54, 2.57, 2.57, 2.66, 2.66, 2.66, 2.66, 2.72]}, "next_atom_beyond_those_A": 3.37, "Voronoi_volume_A3": 13.6, "from_the_nearest_Cu_site_A": 0.2, "Bader_charge_e": 1.58}, "emptiest_Cu_site_before_it_was_emptied": {"height_A": 4.13, "neighbours_A": {"Cu": [2.53, 2.53, 2.53, 2.53, 2.53, 2.53, 2.53, 2.53, 2.53, 2.53, 2.53, 2.53]}, "next_atom_beyond_those_A": 3.57, "Voronoi_volume_A3": 11.4}, "nearest_atom_to_that_site_now_A": 2.33, "Mg_to_that_A": 2.33, "over_the_lowest_form_eV": {"r²SCAN": 0.05}}, {"form": "E", "Mg": {"height_A": 0.0, "neighbours_A": {"Cu": [2.58, 2.58, 2.58, 2.58, 2.58, 2.59, 2.59, 2.59, 2.59, 2.62, 2.62, 2.62]}, "next_atom_beyond_those_A": 3.55, "Voronoi_volume_A3": 12.3, "from_the_nearest_Cu_site_A": 0.02, "Bader_charge_e": 1.59}, "emptiest_Cu_site_before_it_was_emptied": {"height_A": 0.0, "neighbours_A": {"Cu": [2.53, 2.53, 2.53, 2.53, 2.53, 2.53, 2.53, 2.53, 2.53, 2.53, 2.53, 2.53]}, "next_atom_beyond_those_A": 3.58, "Voronoi_volume_A3": 11.4}, "nearest_atom_to_that_site_now_A": 2.43, "Mg_to_that_A": 5.04, "over_the_lowest_form_eV": {"r²SCAN": 0.08}}], "lowest_form_over_the_lowest_state_of_Mg_here_eV": {"r²SCAN": 1.0, "PBEsol": 1.08, "RPBE": 0.87}, "main_hops": [{"hop": 1, "between_forms": ["B", "B"], "atoms_that_move_A": [["Mg", 2.16]], "Mg_at_the_top": {"height_A": 0.0, "neighbours_A": {"Cu": [2.36, 2.43, 2.43, 2.44, 2.75, 2.75, 2.75, 2.75]}, "next_atom_beyond_those_A": 3.25, "Voronoi_volume_A3": 15.1, "Bader_charge_e": 1.58}, "top_over_its_two_ends_eV": {"r²SCAN": [0.39, 0.39]}, "top_over_the_lowest_form_eV": {"r²SCAN": 0.4}}, {"hop": 2, "between_forms": ["one that isn't listed", "B"], "atoms_that_move_A": [["Cu", 2.44]], "Cu_at_the_top": {"height_A": 0.0, "neighbours_A": {"Cu": [2.27, 2.36, 2.36, 2.38, 2.66, 2.66, 2.74, 2.74]}, "next_atom_beyond_those_A": 3.07, "Voronoi_volume_A3": 14.3, "Bader_charge_e": 0.03}, "top_over_the_lowest_form_eV": {"r²SCAN": 0.73}}, {"hop": 3, "between_forms": ["B", "E"], "atoms_that_move_A": [["Cu", 2.39]], "Cu_at_the_top": {"height_A": 0.0, "neighbours_A": {"Cu": [2.27, 2.36, 2.36, 2.37, 2.65, 2.65, 2.67, 2.68]}, "next_atom_beyond_those_A": 3.22, "Voronoi_volume_A3": 14.2, "Bader_charge_e": 0.06}, "top_over_its_two_ends_eV": {"r²SCAN": [0.75, 0.68]}, "top_over_the_lowest_form_eV": {"r²SCAN": 0.76}}], "lowest_route_along_[1-10]": {"hops_in_a_repeat": 10, "repeat_A": {"[1-10]": 2.53, "[11-2]": 0.0}, "highest_hop": 3, "migration_barrier_eV": {"r²SCAN": 0.76, "PBEsol": 0.77, "RPBE": 0.64}}, "lowest_route_along_[11-2]": {"hops_in_a_repeat": 10, "repeat_A": {"[1-10]": 1.26, "[11-2]": 2.19}, "highest_hop": 3, "migration_barrier_eV": {"r²SCAN": 0.76, "PBEsol": 0.77, "RPBE": 0.64}}}, {"defect": "Mg as an interstitial, or on a site beside an interstitial Cu atom", "not_calculated": "The learned potential put this defect's forms, and any routes that it found, over 1 eV above another's."}], "result": {"in the perfect crystal": {"carried_in_r²SCAN_by": "Mg in place of Cu, with one Cu vacancy", "activation_energy_eV": {"r²SCAN": 1.79, "PBEsol": 1.88, "RPBE": 1.54}}, "along [1-10]": {"carried_in_r²SCAN_by": "Mg in place of Cu, with one Cu vacancy", "activation_energy_eV": {"r²SCAN": 1.76, "PBEsol": 1.85, "RPBE": 1.51}}, "along [11-2]": {"carried_in_r²SCAN_by": "Mg in place of Cu, with one Cu vacancy", "activation_energy_eV": {"r²SCAN": 1.76, "PBEsol": 1.85, "RPBE": 1.51}}, "segregation_energy_eV_negative_if_bound": {"r²SCAN": 0.0, "PBEsol": 0.0, "RPBE": 0.0}, "easiest_top_over_the_lowest_state_in_the_perfect_crystal_eV": {"r²SCAN": 1.76, "PBEsol": 1.84, "RPBE": 1.51}, "easiest_direction_less_the_perfect_crystal_eV": {"r²SCAN": -0.03, "PBEsol": -0.03, "RPBE": -0.04}, "agreement": "In r²SCAN, PBEsol and RPBE the difference is within 0.05 eV of zero.", "with_the_segregation_energy_counted": {"about": "That difference plus the segregation energy is the change in the activation energy of the flux of Mg, while it's dilute and in equilibrium with the perfect crystal. A strongly bound one soon fills its sites, and then gains less.", "easiest_direction_less_the_perfect_crystal_eV": {"r²SCAN": -0.03, "PBEsol": -0.04, "RPBE": -0.04}, "agreement": "In r²SCAN, PBEsol and RPBE the difference is within 0.05 eV of zero."}, "log10_rates": {"about": "The common logarithm of (kT/h) exp(−E/kT), per second, with that activation energy as E. The prefactor is assumed, and entropies and correlation are left out, so it may be off by a few powers of ten.", "at_100_C": {"easiest direction": {"r²SCAN": -10.9, "PBEsol": -12.1, "RPBE": -7.5, "spread": 4.6}, "perfect crystal": {"r²SCAN": -11.3, "PBEsol": -12.5, "RPBE": -7.9, "spread": 4.6}}, "at_400_C": {"easiest direction": {"r²SCAN": -0.0, "PBEsol": -0.7, "RPBE": 1.8, "spread": 2.5}, "perfect crystal": {"r²SCAN": -0.3, "PBEsol": -0.9, "RPBE": 1.6, "spread": 2.5}}}}, "structures": {"of": "Mg in place of Cu, with one Cu vacancy, at the boundary, relaxed in r²SCAN", "cell_A": [[7.5851, -4.3793, 0.0], [7.5851, 4.3793, 0.0], [0.0, 0.0, 24.7719]], "boundary_at_z_A": 12.39, "symbols": "Cu Cu Cu Cu Cu Cu Cu Cu Cu Cu Cu Cu Cu Cu Cu Cu Cu Cu Cu Cu Cu Cu Cu Cu Cu Cu Cu Cu Cu Cu Cu Cu Cu Cu Cu Cu Cu Cu Cu Cu Cu Cu Cu Cu Cu Cu Cu Cu Cu Cu Cu Cu Cu Cu Cu Cu Cu Cu Cu Cu Cu Cu Cu Cu Cu Cu Cu Cu Cu Cu Cu Cu Cu Cu Cu Cu Cu Cu Cu Cu Cu Cu Cu Cu Cu Cu Cu Cu Cu Cu Cu Cu Cu Cu Cu Cu Cu Cu Cu Cu Cu Cu Cu Cu Cu Cu Cu Cu Cu Cu Cu Cu Cu Cu Cu Cu Cu Cu Cu Cu Cu Cu Cu Cu Cu Cu Cu Cu Cu Cu Cu Cu Cu Cu Cu Cu Cu Cu Cu Cu Cu Cu Mg", "lowest_form_A": [[1.26, 0.0, 0.0], [3.79, -0.0, 0.0], [5.06, 2.19, 0.0], [5.06, -2.19, 0.0], [6.32, -0.0, 0.0], [7.58, 2.19, 0.0], [7.58, -2.19, 0.0], [8.85, 0.0, 0.0], [10.11, 2.19, 0.0], [10.11, -2.19, 0.0], [11.38, -0.0, 0.0], [13.91, -0.0, 0.0], [1.26, 1.46, 2.07], [2.51, 0.72, 4.14], [1.24, -0.01, 6.19], [1.24, 1.44, 8.27], [2.57, 0.76, 14.46], [1.29, 1.48, 16.52], [1.28, 0.01, 18.58], [2.54, 0.74, 20.64], [1.27, 1.46, 22.71], [3.78, 1.46, 2.07], [5.04, 0.72, 4.14], [3.77, -0.0, 6.21], [3.75, 1.44, 8.29], [5.02, 0.74, 10.33], [3.89, 0.03, 12.42], [5.1, 0.76, 14.48], [3.82, 1.48, 16.53], [3.81, 0.01, 18.58], [5.07, 0.74, 20.64], [3.8, 1.46, 22.71], [5.05, 3.64, 2.07], [6.3, 2.91, 4.12], [5.03, 2.18, 6.2], [5.02, 3.64, 8.26], [6.3, 2.92, 10.32], [5.08, 2.22, 12.39], [6.36, 2.95, 14.44], [5.09, 3.67, 16.52], [5.08, 2.2, 18.59], [6.33, 2.93, 20.64], [5.06, 3.65, 22.7], [5.05, -0.73, 2.07], [6.31, -1.47, 4.13], [5.03, -2.19, 6.18], [5.02, -0.73, 8.26], [6.28, -1.46, 10.31], [5.06, -2.17, 12.38], [6.33, -1.44, 14.45], [5.08, -0.71, 16.52], [5.07, -2.18, 18.58], [6.33, -1.45, 20.64], [5.06, -0.72, 22.7], [6.31, 1.46, 2.07], [7.57, 0.72, 4.12], [6.3, -0.02, 6.2], [6.29, 1.44, 8.26], [7.56, 0.69, 10.3], [6.34, 0.03, 12.38], [7.61, 0.75, 14.45], [6.35, 1.48, 16.52], [6.34, 0.01, 18.58], [7.6, 0.74, 20.64], [6.33, 1.46, 22.71], [7.58, 3.64, 2.07], [8.83, 2.91, 4.13], [7.55, 2.17, 6.18], [7.55, 3.64, 8.23], [8.8, 2.85, 10.23], [7.6, 2.19, 12.37], [8.88, 2.94, 14.45], [7.61, 3.67, 16.51], [7.6, 2.2, 18.58], [8.86, 2.93, 20.64], [7.59, 3.65, 22.7], [7.58, -0.74, 2.07], [8.84, -1.47, 4.13], [7.56, -2.2, 6.18], [7.57, -0.76, 8.26], [8.85, -1.53, 10.33], [7.57, -2.14, 12.37], [8.87, -1.45, 14.45], [7.6, -0.71, 16.52], [7.6, -2.17, 18.58], [8.86, -1.45, 20.64], [7.59, -0.72, 22.7], [8.84, 1.46, 2.06], [10.1, 0.72, 4.13], [8.83, -0.02, 6.18], [8.82, 1.43, 8.22], [10.09, 0.7, 10.3], [8.86, 0.02, 12.38], [10.13, 0.74, 14.45], [8.87, 1.47, 16.52], [8.86, 0.01, 18.58], [10.12, 0.74, 20.64], [8.85, 1.46, 22.7], [10.1, 3.65, 2.07], [11.36, 2.92, 4.13], [10.09, 2.19, 6.18], [10.07, 3.66, 8.27], [11.31, 2.98, 10.33], [10.14, 2.17, 12.37], [11.39, 2.94, 14.45], [10.14, 3.67, 16.52], [10.13, 2.2, 18.58], [11.39, 2.93, 20.64], [10.12, 3.65, 22.71], [10.11, -0.73, 2.07], [11.36, -1.47, 4.14], [10.09, -2.2, 6.21], [10.09, -0.76, 8.26], [11.36, -1.48, 10.32], [10.17, -2.09, 12.42], [11.42, -1.43, 14.48], [10.13, -0.72, 16.52], [10.13, -2.18, 18.58], [11.39, -1.45, 20.64], [10.12, -0.73, 22.7], [11.37, 1.46, 2.07], [12.62, 0.72, 4.12], [11.35, -0.0, 6.2], [11.34, 1.47, 8.26], [12.59, 0.75, 10.3], [11.4, 0.03, 12.38], [12.67, 0.76, 14.45], [11.4, 1.48, 16.52], [11.39, 0.01, 18.58], [12.65, 0.74, 20.64], [11.38, 1.46, 22.7], [13.9, 1.46, 2.06], [15.15, 0.72, 4.13], [13.87, -0.01, 6.18], [13.86, 1.46, 8.22], [15.07, 0.74, 10.23], [13.9, 0.03, 12.37], [15.19, 0.76, 14.45], [13.93, 1.48, 16.52], [13.92, 0.02, 18.58], [15.18, 0.74, 20.64], [13.91, 1.46, 22.7], [1.38, 0.08, 12.19]], "top_of_the_easiest_route_A": [[1.26, 0.0, 0.0], [3.79, 0.0, 0.0], [5.06, 2.19, 0.0], [5.06, -2.19, 0.0], [6.32, 0.0, 0.0], [7.58, 2.19, 0.0], [7.58, -2.19, 0.0], [8.85, 0.0, 0.0], [10.11, 2.19, 0.0], [10.11, -2.19, 0.0], [11.38, 0.0, 0.0], [13.91, 0.0, 0.0], [1.26, 1.46, 2.06], [2.52, 0.73, 4.12], [1.26, 0.0, 6.18], [1.25, 1.47, 8.23], [2.55, 0.77, 10.24], [2.55, 0.77, 14.53], [1.25, 1.47, 16.55], [1.26, 0.0, 18.59], [2.52, 0.73, 20.65], [1.26, 1.46, 22.71], [3.79, 1.46, 2.06], [5.05, 0.73, 4.12], [3.78, 0.0, 6.18], [3.79, 1.48, 8.2], [5.05, 0.8, 10.23], [5.05, 0.8, 14.54], [3.79, 1.48, 16.58], [3.78, 0.0, 18.59], [5.05, 0.73, 20.65], [3.79, 1.46, 22.71], [5.05, 3.65, 2.06], [6.32, 2.93, 4.12], [5.06, 2.2, 6.17], [5.05, 3.66, 8.24], [6.33, 2.92, 10.31], [5.04, 2.21, 12.39], [6.33, 2.92, 14.46], [5.05, 3.66, 16.53], [5.06, 2.2, 18.6], [6.32, 2.93, 20.65], [5.05, 3.65, 22.71], [5.05, -0.73, 2.07], [6.31, -1.46, 4.13], [5.04, -2.19, 6.2], [5.04, -0.73, 8.27], [6.26, -1.42, 10.38], [5.04, -2.43, 12.39], [6.26, -1.42, 14.39], [5.04, -0.73, 16.5], [5.04, -2.19, 18.57], [6.31, -1.46, 20.64], [5.05, -0.73, 22.71], [6.32, 1.46, 2.06], [7.58, 0.73, 4.13], [6.31, 0.0, 6.2], [6.33, 1.48, 8.23], [7.55, 0.71, 10.33], [5.02, -0.16, 12.38], [7.55, 0.71, 14.44], [6.33, 1.47, 16.55], [6.31, 0.0, 18.58], [7.58, 0.73, 20.65], [6.32, 1.46, 22.71], [7.58, 3.65, 2.06], [8.85, 2.92, 4.12], [7.58, 2.2, 6.18], [7.58, 3.66, 8.24], [8.84, 2.88, 10.28], [7.55, 2.1, 12.39], [8.84, 2.88, 14.49], [7.58, 3.66, 16.53], [7.58, 2.2, 18.6], [8.85, 2.92, 20.65], [7.58, 3.65, 22.71], [7.58, -0.73, 2.07], [8.84, -1.46, 4.12], [7.57, -2.18, 6.19], [7.56, -0.74, 8.27], [8.82, -1.47, 10.33], [7.53, -2.18, 12.39], [8.82, -1.47, 14.44], [7.56, -0.74, 16.5], [7.57, -2.18, 18.58], [8.84, -1.46, 20.65], [7.58, -0.73, 22.71], [8.85, 1.46, 2.06], [10.1, 0.73, 4.13], [8.83, -0.0, 6.19], [8.83, 1.45, 8.24], [10.09, 0.71, 10.31], [8.78, -0.04, 12.39], [10.09, 0.71, 14.46], [8.83, 1.45, 16.53], [8.83, -0.0, 18.58], [10.1, 0.73, 20.64], [8.84, 1.46, 22.71], [10.11, 3.65, 2.06], [11.37, 2.92, 4.13], [10.1, 2.19, 6.19], [10.11, 3.65, 8.25], [11.36, 2.97, 10.41], [10.11, 2.06, 12.39], [11.36, 2.97, 14.36], [10.11, 3.65, 16.52], [10.1, 2.19, 18.58], [11.37, 2.92, 20.64], [10.11, 3.65, 22.71], [10.11, -0.73, 2.06], [11.37, -1.46, 4.12], [10.1, -2.18, 6.17], [10.1, -0.73, 8.25], [11.37, -1.45, 10.3], [10.13, -2.16, 12.39], [11.37, -1.45, 14.48], [10.1, -0.73, 16.53], [10.1, -2.18, 18.6], [11.37, -1.46, 20.65], [10.11, -0.73, 22.71], [11.37, 1.46, 2.07], [12.64, 0.73, 4.13], [11.37, 0.0, 6.19], [11.36, 1.47, 8.27], [12.63, 0.72, 10.3], [11.35, -0.07, 12.39], [12.63, 0.71, 14.48], [11.36, 1.47, 16.5], [11.37, 0.0, 18.58], [12.63, 0.73, 20.64], [11.37, 1.46, 22.71], [13.9, 1.46, 2.07], [15.17, 0.74, 4.12], [13.9, 0.01, 6.18], [13.89, 1.47, 8.26], [15.15, 0.75, 10.3], [13.93, -0.06, 12.39], [15.15, 0.75, 14.48], [13.89, 1.47, 16.52], [13.9, 0.01, 18.59], [15.16, 0.74, 20.65], [13.9, 1.46, 22.71], [1.43, -0.04, 12.39]]}, "run_times": ["search for forms and paths on the learned potential PET-MAD, 14 runs (107 to 144 atoms): 2 to 4,138 s each on 8 vCPUs (AMD EPYC, Intel Xeon).", "search for forms and paths on the learned potential PET-MAD, 2 runs (143 to 145 atoms): 453 to 7,700 s each on 16 vCPUs (AMD EPYC).", "force constants on the learned potential PET-MAD, from which DFT's optimiser starts, 10 runs (143 to 144 atoms): 38 to 100 s each on 8 vCPUs (AMD EPYC, Intel Xeon).", "r²SCAN relaxations of forms, paths and saddles in the DFT code, 11 runs (143 to 144 atoms): 12 to 65 s each on one H100.", "r²SCAN single point, with a search for lower electronic states, in the DFT code, 16 runs (107 to 144 atoms): 37 to 57 s each on one H100.", "PBEsol stresses of the perfect crystal, for its lattice, in the DFT code (1 atoms): 4 s on 16 vCPUs (AMD EPYC).", "PBEsol single point, with a search for lower electronic states, in the DFT code, 6 runs (143 to 144 atoms): 23 to 29 s each on one H100.", "RPBE stresses of the perfect crystal, for its lattice, in the DFT code (1 atoms): 5 s on 16 vCPUs (AMD EPYC).", "RPBE single point, with a search for lower electronic states, in the DFT code, 6 runs (143 to 144 atoms): 24 to 31 s each on one H100.", "r²SCAN single point, with a search for lower electronic states, in the DFT code, 2 runs (108 to 144 atoms): 371 to 880 s each on 16 vCPUs (AMD EPYC).", "PBEsol single point, with a search for lower electronic states, in the DFT code (144 atoms): 567 s on 16 vCPUs (AMD EPYC).", "RPBE single point, with a search for lower electronic states, in the DFT code (144 atoms): 441 s on 16 vCPUs (AMD EPYC).", "r²SCAN relaxations of forms, paths and saddles in the DFT code, 5 runs (107 to 108 atoms): 139 to 314 s each on 8 vCPUs (AMD EPYC, AMD EPYC 9755, Intel Xeon).", "PBEsol single point, with a search for lower electronic states, in the DFT code, 4 runs (107 to 108 atoms): 311 to 747 s each on 8 vCPUs (AMD EPYC, AMD EPYC 9755).", "RPBE single point, with a search for lower electronic states, in the DFT code, 4 runs (107 to 108 atoms): 339 to 674 s each on 8 vCPUs (AMD EPYC, AMD EPYC 9755)."]}